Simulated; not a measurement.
{"formula": "V5RuGa2", "space_group": "P-4m2", "property": "orbital make-up of the electronic states", "method": {"name": "r²SCAN, with Löwdin's projections of the states", "program": "our DFT code", "known_error": "In our tests on 61 crystals, our DFT code and VASP agreed within 0.05 eV on a centre and 1 point on a share nine times in ten, but another choice of orbitals often changes a share by 10 to 60% of itself, and typically moves a centre by 0.1 eV, or by 0.3 for an early metal's d and 0.7 for a metal's p."}, "notes": ["Our DFT code projects the states on free atoms' orbitals, made orthogonal by Löwdin's method, and our own script averages over energy, so counts and shares are approximate.", "A shell's centre is the mean energy of the middle 80% of its filled states, over all its element's atoms, and its marks are the means around their 10% and 90% points. Its count includes its share of the bonds, so a formally empty shell has one too.", "Energies are from the Fermi level, and states are counted down to −12 eV, or −17 for V 3d, Ga 4s and Ga 4p. A shell may have gaps between its marks, so its centre is a mean and needn't be a level. Weight in a distant band can pull a mark far out, and the centre too.", "Densities of states are of both spins, and are converged to about 5%, except beside narrow peaks and in dips. Those at the Fermi level are averaged over about 0.1 eV, so beside a steep edge they take in its tail.", "The rest of the states lies in shells that aren't named, such as most elements' outer s, or in no orbital, as between the atoms. Most metals' empty p shells aren't projected on, so their neighbours' counts and shares take in part of that weight."], "caution": "The crystal's structure or ground state is in some doubt; see the notes after the results.", "structure": {"cell": {"a": 4.712, "c": 4.793}, "sites": [["V", "1a", 0, 0, 0], ["V", "4k", 0.2511, 0.5, 0.2508], ["Ru", "1d", 0, 0, 0.5], ["Ga", "2g", 0, 0.5, 0.7555]], "relaxed_in": "r²SCAN", "starting_structure": "a guess, made by putting other elements into another crystal's structure, and relaxing or resizing it with learned potentials"}, "values": {"filled_shells": {"V 3d": {"electrons_per_atom": 4.0, "centre_eV": -1.51, "lower_mark_eV": -3.7, "upper_mark_eV": -0.2}, "Ru 4d": {"electrons_per_atom": 7.3, "centre_eV": -2.85, "lower_mark_eV": -4.5, "upper_mark_eV": -1.0}, "Ga 4s": {"electrons_per_atom": 1.2, "centre_eV": -7.37, "lower_mark_eV": -8.5, "upper_mark_eV": -4.0}, "Ga 4p": {"electrons_per_atom": 2.6, "centre_eV": -3.0, "lower_mark_eV": -4.9, "upper_mark_eV": -0.9}}, "states_at_the_fermi_level_per_eV_per_atom": 1.04, "mean_states_per_eV_per_atom_in_ranges_from_the_fermi_level": {"−1.5 to 0 eV": 1.05, "−0.3 to 0 eV": 1.37, "0 to 0.3 eV": 0.54, "0 to 1.5 eV": 0.66}, "shares_at_the_fermi_level_percent": {"V 3d": 81, "Ga 4p": 6, "Ru 4d": 4, "Ga 4s": 1, "the rest": 8}, "states_at_the_fermi_level_per_eV_per_atom_of_its_element": {"V 3d": 1.34, "Ru 4d": 0.36, "Ga 4s": 0.021, "Ga 4p": 0.27}}, "ground_state": {"method": "r²SCAN", "program": "our DFT code", "energy_above_hull_meV_per_atom": 0, "magnetic_order": "ferromagnetic", "kind_of_order_is_decided_in_this_method": false}, "notes_on_the_results": {"notes": ["Within 1.5 eV of the Fermi level the density of states, per eV and atom and averaged over about 0.1 eV, is highest (1.48) at −0.35 eV. It stays above half of that from −0.93 to +0.08 eV. Within 1.5 eV of the Fermi level it is lowest (0.35) at +0.25 eV.", "The remaining notes are on the crystal's structure and ground state.", "The magnetic order is undecided, since the lowest states are too close to rank with confidence. DFT often gives a metal weak moments that the real one lacks, so this one's may not be real."]}, "run_times": {"this_property": ["Our DFT code, r²SCAN single point with density of states (8 atoms, 8×8×8 k-mesh, 14×14×14 k-mesh for the density of states, spin-polarised): 91 s on 16 vCPUs (AMD EPYC)."]}}